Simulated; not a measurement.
{"material": "Pa-3 PdAs₂(100) on P4₂/mnm FeGa₃(001)", "family": "metals on semiconductors and insulators", "design": {"substrate": "FeGa3", "film": "PdAs2", "fit": 1}, "method": "One abrupt interface between two stoichiometric slabs in vacuum, at 0 K, with the film strained to the substrate. Indices are on the axes of each space group's standard setting. Each crystal was relaxed beforehand in r²SCAN+rVV10 in VASP. The learned potential PET-MAD ranked its faces and endings, and with D3 chose the arrangement, and but for magnetic metals and some other magnets set the film's thinning and inner displacements and each slab's far face, which DFT holds as they are. r²SCAN+rVV10 in our DFT code (PAW, 480 eV, dipole correction) relaxed up to 6 Å on each side of the interface, and the same atoms of each slab alone, for up to three pairs of endings. The values are those of the pair with the highest work of separation less the cost of its two cuts, which is the potential's less what the bare slabs gain in DFT. Band edges are those of the unstrained bulk crystals in HSE06, plus any spin–orbit shift from r²SCAN in VASP, lined up by the atoms' potentials in each slab's middle, and followed to the interface along any field there.", "check_against_measurements": {"summary": "The barriers were compared with published measurements on 249 pairs, whatever face was measured and with a pair's two barriers related by its measured gap, and were 0.45 eV off for electrons and 0.53 for holes (root mean square), with the largest misses on wide gaps. Their differences between two substrates under one metal beat predicting none, though for electrons only narrowly without the gaps of over 5 eV, but those between two metals on one substrate didn't: they were 0.44 eV off against 0.38, though 70% of those measured at 0.2 eV or more had the right sign. The works were compared with those of 62 pairs, mostly from liquid drops on ceramics or glass and then raised by 28% (the median by which the solid metals' calculated surface energies exceed their liquids' measured surface tensions), and were 0.76 J/m² too high on average, most of all on nitrides, SiC and diamond, and their differences were worse than predicting none (1.04 against 0.54 J/m²). The dipole is unchecked. Where two metals' barriers were calculated to differ by 0.65 eV or more, the measured difference was typically a third of that, so a ranking of metals is the calculation's, and may not hold in real contacts. The 25 electron barriers that were calculated at 0.6 eV or less, with 1.5 eV or more for holes, were 0.5 eV too low on average. About a fifth of the library was added after this comparison: most of its magnets, ordered alloys and semimetals, every crystal of over 24 atoms, and those with Pr, Nd or a noble gas. Eleven electron barriers with those metals, seven of them Cr's, were then 0.77 eV off, or 0.43 without Cr on BN, which was 2.2 eV too low. Three more were stopped unfinished.", "properties": {"electron barrier": {"bar": "missed, with an error in a change of substrate of 0.63 eV, against a bar of 0.40 and 1.31 for predicting no change", "least_change_taken_as_resolved": "0.65 eV"}, "hole barrier": {"bar": "missed, with an error in a change of substrate of 0.80 eV, against a bar of 0.40 and 1.71 for predicting no change", "least_change_taken_as_resolved": "0.8 eV"}}, "failed": {"a barrier's change between two metals on one substrate": "an error of 0.44 eV, against a bar of 0.40 and 0.38 for predicting no change", "work of separation": "an error in a change of 1.04 J/m², against a bar of 0.45 and 0.54 for predicting no change"}}, "known_limit": "Against measurements of liquid metals on crystals with a gap, this method's works of separation did worse than predicting no change. They are those of ideal, clean faces, and can be many times the measured ones, above all on diamond, SiC and nitrides.", "warnings": ["Nothing tests how far the two crystals would react in time, or whether this interface could be grown. Other faces, endings or oxygen contents can give very different values."], "caution": "Some of these results are doubtful; see the notes after them.", "substrate": {"formula": "FeGa3", "space_group": "P4_2/mnm", "lattice_lengths_A": [6.168, 6.168, 6.461], "face": "(001)", "cells_in_the_ending": 1, "outer_planes_before_relaxing": "Ga₂, Fe₂Ga₂ at 1.7 Å (the cut goes through a plane of Ga₄, and leaves it partly filled, with Ga₂)", "on_the_relaxed_bare_face": "each element's outermost atom lies at a depth of 0.0 Å for Ga and 1.3 Å for Fe", "hse06_gap_eV": 0.92, "r2scan_rvv10_gap_without_spin_orbit_coupling_eV": 0.58, "spin_orbit_coupling_included": true, "bare_ionisation_energy_eV": 4.7, "bare_electron_affinity_eV": 3.78}, "film": {"formula": "PdAs2", "space_group": "Pa-3", "lattice_lengths_A": [6.01, 6.01, 6.01], "face": "(100)", "cells_in_the_ending": 1, "outer_planes_before_relaxing": "As₂, Pd₂ at 0.7 Å, As₂ at 1.4 Å", "on_the_relaxed_bare_face": "each element's outermost atom lies at a depth of 0.0 Å for As and 0.2 Å for Pd", "note": "The lattice lengths are the unstrained crystal's, and the bare levels the strained film's.", "bare_work_function_eV": 4.83}, "fit": "1 cell of PdAs₂(100) on 1 of FeGa₃(001), with [010] along [100], in 38.0 Å² and 80 atoms; the film is strained by +2.6% and +2.6% in the plane and −1.4% along its normal", "values": {"electron_barrier_eV": 0.37, "hole_barrier_eV": 0.55, "work_of_separation_J_per_m2": 1.88, "shortest_distance_across_A": 2.34, "interface_dipole_eV": 0.69}, "standard_errors": {}, "definitions": {"electron_barrier_eV": "The substrate's conduction edge less the Fermi level.", "hole_barrier_eV": "The Fermi level less the substrate's valence edge.", "work_of_separation_J_per_m2": "The energy to part the interface into two relaxed slabs, with the film still strained.", "shortest_distance_across_A": "The shortest distance between an atom of the substrate and one of the film.", "interface_dipole_eV": "How far joining raises the film's levels against the substrate's, from where a common vacuum level puts them."}, "search": ["the learned potential PET-MAD, with D3's dispersion, relaxed 40 placings of 2 pairs of endings, and has a work of separation of 2.05 J/m² for this one", "FeGa₃ ends, before relaxing and in one cell of its face, in Ga₂, Fe₂Ga₂ at 1.7 Å (the cut goes through a plane of Ga₄, and leaves it partly filled, with Ga₂)", "PdAs₂ ends, before relaxing and in one cell of its face, in As₂, Pd₂ at 0.7 Å, As₂ at 1.4 Å"], "other_endings": ["in the same DFT with FeGa₃ ending in another arrangement of the same planes, which ranks 0.19 J/m² behind: electron barrier 0.38 eV, hole barrier 0.54 eV, dipole +0.56 eV and work of separation 1.73 J/m², with a bare ionisation energy of 4.81 eV for FeGa₃ and As–Fe nearest across (its joined cell's furthest atom, of As, moved 0.54 Å; less sure, for states deep in a bare slab's gap and a rearranged bare slab)"], "bonding": "shortest distance across 2.34 Å (As–Fe, the film's atom first); contacts within 1.17 times their covalent radii and 0.7 Å of both atoms' shortest: As–Fe 5.3 per nm² at 2.34–2.35 Å, Pd–Ga 7.9 per nm² at 2.51–2.78 Å, As–Ga 5.3 per nm² at 2.66–2.77 Å", "structure": {"cell_A": [[6.168, 0.0, 0.0], [0.0, 6.168, 0.0], [0.0, 0.0, 46.08]], "symbols": "Ga Ga Fe Fe Ga Ga Ga Ga Ga Ga Fe Fe Ga Ga Ga Ga Ga Ga Fe Fe Ga Ga Ga Ga Ga Ga Fe Fe Ga Ga Ga Ga Ga Ga Fe Fe Ga Ga Ga Ga Ga Ga Fe Fe Ga Ga Ga Ga Ga Ga Fe Fe Ga Ga Ga Ga As As Pd Pd As As As As Pd Pd As As As As Pd Pd As As As As Pd Pd As As", "substrate_atoms": 56, "positions_from_the_learned_potential_A": [[4.3, 3.47, 6.82], [5.2, 1.05, 6.72], [5.19, 5.21, 8.04], [0.89, 0.9, 8.18], [0.48, 3.2, 7.9], [3.0, 6.12, 7.86], [0.97, 5.2, 9.62], [5.19, 0.99, 9.63], [4.06, 4.05, 9.74], [2.16, 2.09, 9.75], [4.05, 2.12, 11.31], [2.13, 4.04, 11.32], [0.0, 3.09, 11.29], [3.09, 6.16, 11.3], [2.13, 2.13, 12.85], [4.04, 4.04, 12.85], [5.21, 0.96, 13.02], [0.96, 5.21, 13.02], [5.2, 5.2, 14.55], [0.97, 0.97, 14.55], [0.0, 3.08, 14.55], [3.08, 0.0, 14.55], [0.96, 5.21, 16.08], [5.21, 0.96, 16.08], [4.04, 4.04, 16.25], [2.13, 2.13, 16.25], [4.05, 2.12, 17.78], [2.12, 4.05, 17.78], [0.0, 3.08, 17.78], [3.08, 0.0, 17.78], [2.13, 2.13, 19.31], [4.04, 4.04, 19.31], [5.21, 0.96, 19.48], [0.96, 5.21, 19.48], [5.2, 5.2, 21.01], [0.97, 0.97, 21.01], [0.0, 3.08, 21.01], [3.08, 0.0, 21.01], [0.96, 5.21, 22.54], [5.21, 0.96, 22.54], [4.04, 4.04, 22.71], [2.13, 2.13, 22.71], [4.06, 2.11, 24.23], [2.11, 4.05, 24.25], [0.01, 3.08, 24.27], [3.06, 6.17, 24.24], [2.2, 2.06, 25.8], [4.03, 4.07, 25.76], [5.2, 0.85, 25.86], [1.05, 5.32, 26.0], [5.21, 5.18, 27.45], [1.08, 1.06, 27.65], [0.15, 3.17, 27.35], [2.86, 5.55, 27.98], [4.85, 1.09, 28.44], [2.96, 2.87, 28.41], [3.87, 0.49, 39.36], [2.46, 3.57, 39.35], [1.58, 1.33, 39.34], [4.75, 4.41, 39.32], [5.54, 2.21, 38.83], [0.8, 5.3, 38.82], [3.84, 0.19, 36.91], [2.5, 3.27, 36.9], [1.56, 5.51, 36.34], [4.78, 2.42, 36.34], [5.42, 4.81, 35.76], [0.91, 1.72, 35.76], [3.99, 1.74, 34.06], [2.34, 4.83, 34.05], [1.63, 2.47, 33.43], [4.71, 5.55, 33.43], [5.44, 3.2, 32.8], [0.89, 0.12, 32.76], [4.01, 0.04, 31.09], [2.36, 3.22, 31.05], [1.65, 5.56, 30.45], [4.69, 2.45, 30.54], [5.53, 4.74, 29.72], [0.85, 1.62, 29.9]], "relaxed_positions_A": [[4.3, 3.47, 6.82], [5.2, 1.05, 6.72], [5.19, 5.21, 8.04], [0.89, 0.9, 8.18], [0.48, 3.2, 7.9], [3.0, 6.12, 7.86], [0.97, 5.2, 9.62], [5.19, 0.99, 9.63], [4.06, 4.05, 9.74], [2.16, 2.09, 9.75], [4.05, 2.12, 11.31], [2.13, 4.04, 11.32], [0.0, 3.09, 11.29], [3.09, 6.16, 11.3], [2.13, 2.13, 12.85], [4.04, 4.04, 12.85], [5.21, 0.96, 13.02], [0.96, 5.21, 13.02], [5.2, 5.2, 14.55], [0.97, 0.97, 14.55], [0.0, 3.08, 14.55], [3.08, 0.0, 14.55], [0.96, 5.21, 16.08], [5.21, 0.96, 16.08], [4.04, 4.04, 16.25], [2.13, 2.13, 16.25], [4.05, 2.12, 17.78], [2.12, 4.05, 17.78], [0.0, 3.08, 17.78], [3.08, 0.0, 17.78], [2.13, 2.13, 19.31], [4.04, 4.04, 19.31], [5.21, 0.96, 19.48], [0.96, 5.21, 19.48], [5.2, 5.2, 21.01], [0.97, 0.97, 21.01], [0.0, 3.08, 21.01], [3.08, 0.0, 21.01], [0.96, 5.21, 22.54], [5.21, 0.96, 22.54], [4.04, 4.04, 22.71], [2.13, 2.13, 22.71], [4.06, 2.11, 24.24], [2.11, 4.05, 24.25], [0.01, 3.09, 24.27], [3.06, 6.17, 24.24], [2.18, 2.07, 25.77], [4.03, 4.07, 25.76], [5.19, 0.83, 25.85], [1.07, 5.29, 26.03], [5.21, 5.19, 27.47], [1.09, 1.05, 27.64], [0.13, 3.16, 27.33], [2.87, 5.57, 27.99], [4.86, 1.11, 28.42], [2.96, 2.85, 28.4], [3.88, 0.48, 39.39], [2.46, 3.57, 39.38], [1.59, 1.32, 39.37], [4.75, 4.41, 39.35], [5.54, 2.2, 38.86], [0.8, 5.29, 38.85], [3.84, 0.19, 36.94], [2.5, 3.27, 36.93], [1.56, 5.51, 36.37], [4.78, 2.42, 36.37], [5.43, 4.8, 35.79], [0.91, 1.72, 35.79], [3.99, 1.74, 34.07], [2.35, 4.84, 34.06], [1.63, 2.47, 33.46], [4.71, 5.55, 33.46], [5.44, 3.21, 32.81], [0.89, 0.14, 32.79], [4.0, 0.02, 31.13], [2.35, 3.23, 31.07], [1.64, 5.54, 30.46], [4.68, 2.44, 30.53], [5.51, 4.74, 29.75], [0.84, 1.61, 29.91]], "largest_force_eV_per_A": 0.015}, "notes_on_the_results": {"warnings": ["Alone, the slab of FeGa₃ has states deep in its gap, as a face that isn't fully reconstructed does. Its bare levels, the dipole and the work may therefore be far from a real surface's, and so may the line-up where the crystals hardly bond.", "The joined cell has rearranged, moving an atom of Ga in FeGa₃ by 1.3 Å, and another search could end elsewhere.", "Alone, the slab of PdAs₂ has rearranged, moving an atom of As by 1.3 Å. Its bare levels are that slab's, and the work is measured against it."]}, "run_times": ["structure search with the learned potential PET-MAD and D3 (80 atoms): 231 s on 16 vCPUs (AMD EPYC).", "r²SCAN+rVV10 potentials and edges of a bulk crystal in our DFT code (16 atoms): 7 s on 16 vCPUs (AMD EPYC).", "HSE06 band edges of a bulk crystal in our DFT code (16 atoms): 9 s on 60 vCPUs (AMD EPYC).", "r²SCAN+rVV10 relaxation of a slab in our DFT code, 5 runs (24 to 80 atoms): 63 to 696 s each on 16 vCPUs (AMD EPYC, Intel Xeon).", "r²SCAN+rVV10 single point of a slab in our DFT code, 5 runs (24 to 80 atoms): 36 to 451 s each on 16 vCPUs (AMD EPYC, Intel Xeon)."]}